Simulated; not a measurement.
{"material": "R-3m Pt₃Te₄(0001) on Pmn2₁ Cu₂CdSiS₄(110)", "family": "metals on semiconductors and insulators", "design": {"substrate": "Cu2CdSiS4", "film": "Pt3Te4", "fit": 1}, "method": "One abrupt interface between two stoichiometric slabs in vacuum, at 0 K, with the film strained to the substrate. Indices are on the axes of each space group's standard setting. Each crystal was relaxed beforehand in r²SCAN+rVV10 in VASP. The learned potential PET-MAD ranked its faces and endings, and with D3 chose the arrangement, and but for magnetic metals and some other magnets set the film's thinning and inner displacements and each slab's far face, which DFT holds as they are. r²SCAN+rVV10 in our DFT code (PAW, 480 eV, dipole correction) relaxed up to 6 Å on each side of the interface, and the same atoms of each slab alone, for up to three pairs of endings. The values are those of the pair with the highest work of separation less the cost of its two cuts, which is the potential's less what the bare slabs gain in DFT. Band edges are those of the unstrained bulk crystals in HSE06, plus any spin–orbit shift from r²SCAN in VASP, lined up by the atoms' potentials in each slab's middle, and followed to the interface along any field there.", "check_against_measurements": {"summary": "The barriers were compared with published measurements on 249 pairs, whatever face was measured and with a pair's two barriers related by its measured gap, and were 0.45 eV off for electrons and 0.53 for holes (root mean square), with the largest misses on wide gaps. Their differences between two substrates under one metal beat predicting none, though for electrons only narrowly without the gaps of over 5 eV, but those between two metals on one substrate didn't: they were 0.44 eV off against 0.38, though 70% of those measured at 0.2 eV or more had the right sign. The works were compared with those of 62 pairs, mostly from liquid drops on ceramics or glass and then raised by 28% (the median by which the solid metals' calculated surface energies exceed their liquids' measured surface tensions), and were 0.76 J/m² too high on average, most of all on nitrides, SiC and diamond, and their differences were worse than predicting none (1.04 against 0.54 J/m²). The dipole is unchecked. Where two metals' barriers were calculated to differ by 0.65 eV or more, the measured difference was typically a third of that, so a ranking of metals is the calculation's, and may not hold in real contacts. The 25 electron barriers that were calculated at 0.6 eV or less, with 1.5 eV or more for holes, were 0.5 eV too low on average. About a fifth of the library was added after this comparison: most of its magnets, ordered alloys and semimetals, every crystal of over 24 atoms, and those with Pr, Nd or a noble gas. Eleven electron barriers with those metals, seven of them Cr's, were then 0.77 eV off, or 0.43 without Cr on BN, which was 2.2 eV too low. Three more were stopped unfinished.", "properties": {"electron barrier": {"bar": "missed, with an error in a change of substrate of 0.63 eV, against a bar of 0.40 and 1.31 for predicting no change", "least_change_taken_as_resolved": "0.65 eV"}, "hole barrier": {"bar": "missed, with an error in a change of substrate of 0.80 eV, against a bar of 0.40 and 1.71 for predicting no change", "least_change_taken_as_resolved": "0.8 eV"}}, "failed": {"a barrier's change between two metals on one substrate": "an error of 0.44 eV, against a bar of 0.40 and 0.38 for predicting no change", "work of separation": "an error in a change of 1.04 J/m², against a bar of 0.45 and 0.54 for predicting no change"}}, "known_limit": "Against measurements of liquid metals on crystals with a gap, this method's works of separation did worse than predicting no change. They are those of ideal, clean faces, and can be many times the measured ones, above all on diamond, SiC and nitrides.", "warnings": ["Nothing tests how far the two crystals would react in time, or whether this interface could be grown. Other faces, endings or oxygen contents can give very different values."], "caution": "Some of these results are doubtful; see the notes after them.", "substrate": {"formula": "Cu2CdSiS4", "space_group": "Pmn2_1", "lattice_lengths_A": [7.579, 6.415, 6.223], "face": "(110)", "cells_in_the_ending": 1, "outer_planes_before_relaxing": "CdS, CuS at 0.4 Å, CuS at 1.2 Å, SiS at 1.7 Å", "on_the_relaxed_bare_face": "each element's outermost atom lies at a depth of 0.0 Å for S, 0.6 Å for Cd, 0.9 Å for Cu and 1.6 Å for Si", "hse06_gap_eV": 2.36, "r2scan_rvv10_gap_without_spin_orbit_coupling_eV": 1.44, "spin_orbit_coupling_included": true, "bare_ionisation_energy_eV": 5.71, "bare_electron_affinity_eV": 3.36}, "film": {"formula": "Pt3Te4", "space_group": "R-3m", "lattice_lengths_A": [3.997, 3.997, 36.232], "face": "(0001)", "cells_in_the_ending": 1, "outer_planes_before_relaxing": "Te, Pt at 1.2 Å, Pt at 2.7 Å", "on_the_relaxed_bare_face": "each element's outermost atom lies at a depth of 0.0 Å for Te and 1.2 Å for Pt", "note": "The lattice lengths are the unstrained crystal's, and the bare levels the strained film's.", "bare_work_function_eV": 4.71}, "fit": "9 cells of Pt₃Te₄(0001) on 2 of Cu₂CdSiS₄(110), with [1-210] along [1-11], in 123.6 Å² and 223 atoms; the film is strained by +3.8% and −4.4% in the plane and +1.1% along its normal", "values": {"electron_barrier_eV": 1.61, "hole_barrier_eV": 0.75, "work_of_separation_J_per_m2": 0.32, "shortest_distance_across_A": 3.04, "interface_dipole_eV": -0.25}, "standard_errors": {"electron_barrier_eV": 0.2, "hole_barrier_eV": 0.2, "interface_dipole_eV": 0.2}, "definitions": {"electron_barrier_eV": "The substrate's conduction edge less the Fermi level.", "hole_barrier_eV": "The Fermi level less the substrate's valence edge.", "work_of_separation_J_per_m2": "The energy to part the interface into two relaxed slabs, with the film still strained.", "shortest_distance_across_A": "The shortest distance between an atom of the substrate and one of the film.", "interface_dipole_eV": "How far joining raises the film's levels against the substrate's, from where a common vacuum level puts them.", "standard_errors": "Rough allowances for tied endings, a field in a slab, charge in r²SCAN's bands or a semimetal's gap on the k-mesh. They aren't statistical, and leave out the method's own error."}, "search": ["the learned potential PET-MAD, with D3's dispersion, relaxed 32 placings of 2 pairs of endings, and has a work of separation of 0.36 J/m² for this one", "Cu₂CdSiS₄ ends, before relaxing and in one cell of its face, in CdS, CuS at 0.4 Å, CuS at 1.2 Å, SiS at 1.7 Å", "Pt₃Te₄ ends, before relaxing and in one cell of its face, in Te, Pt at 1.2 Å, Pt at 2.7 Å"], "other_endings": ["in the same DFT with Pt₃Te₄ ending in Te, Pt at 1.4 Å, Te at 2.8 Å, which ranks 0.03 J/m² behind: electron barrier 1.60 eV, hole barrier 0.76 eV, dipole −0.34 eV and work of separation 0.29 J/m², with a bare work function of 4.62 eV for Pt₃Te₄ and Te–Cd nearest across (its joined cell's furthest atom, of Cu, moved 0.67 Å; less sure, for charge in r²SCAN's own bands)"], "bonding": "shortest distance across 3.04 Å (Te–Cd, the film's atom first); contacts within 1.17 times their covalent radii and 0.7 Å of both atoms' shortest: Te–Cd 1.6 per nm² at 3.04–3.08 Å", "structure": {"cell_A": [[6.223, 9.93, 0.0], [-6.223, 9.93, 0.0], [0.0, 0.0, 50.4]], "symbols": "Cd S Cu S Cu S Si S S Si S Cu S Cu S Cd Cd S Cu S Cu S Si S S Si S Cu S Cu S Cd Cd S Cu S Cu S Si S S Si S Cu S Cu S Cd Cd S Cu S Cu S Si S S Si S Cu S Cu S Cd Cd S Cu S Cu S Si S S Si S Cu S Cu S Cd Cd S Cu S Cu S Si S S Si S Cu S Cu S Cd Cd S Cu S Cu S Si S S Si S Cu S Cu S Cd Cd S Cu S Cu S Si S S Si S Cu S Cu S Cd Cd S Cu S Cu S Si S S Si S Cu S Cu S Cd Cd S Cu S Cu S Si S S Si S Cu S Cu S Cd Te Pt Te Te Pt Pt Te Te Pt Te Te Pt Pt Te Te Pt Te Te Pt Pt Te Te Pt Te Te Pt Pt Te Te Pt Te Te Pt Pt Te Te Pt Te Te Pt Pt Te Te Pt Te Te Pt Pt Te Te Pt Te Te Pt Pt Te Te Pt Te Te Pt Pt Te", "substrate_atoms": 160, "positions_from_the_learned_potential_A": [[-0.25, 6.71, 8.06], [3.62, 6.31, 7.43], [3.0, 8.23, 8.39], [0.9, 8.89, 7.92], [-0.29, 12.93, 9.23], [-2.37, 12.97, 8.54], [-3.07, 14.89, 9.02], [0.99, 4.84, 9.14], [4.17, 9.62, 9.65], [0.08, 9.47, 9.8], [-5.28, 11.37, 10.19], [-2.98, 11.65, 10.26], [-2.29, 15.59, 10.92], [-0.0, 15.81, 10.93], [0.59, 8.07, 11.36], [3.14, 8.04, 11.4], [0.01, 2.33, 12.39], [-2.51, 12.21, 12.41], [-3.11, 14.39, 12.72], [0.84, 4.69, 12.77], [-0.0, 18.74, 13.44], [3.95, 8.9, 13.66], [-3.07, 10.86, 13.98], [-5.2, 10.74, 14.12], [-2.09, 15.38, 14.51], [0.04, 5.33, 14.65], [0.84, 7.29, 14.96], [3.11, 7.38, 15.19], [-2.27, 11.49, 15.86], [-0.0, 11.73, 15.91], [0.59, 3.99, 16.23], [-3.09, 13.87, 16.28], [0.02, 8.1, 17.24], [3.71, 8.05, 17.3], [-3.11, 10.25, 17.61], [-5.38, 10.48, 17.67], [-0.0, 14.6, 18.34], [-2.27, 14.69, 18.56], [3.15, 6.72, 18.88], [1.02, 6.6, 19.02], [-2.09, 11.23, 19.41], [0.04, 1.18, 19.55], [0.84, 3.14, 19.86], [-3.11, 13.16, 20.08], [3.95, 7.35, 20.76], [-0.0, 17.51, 20.81], [0.59, 9.78, 21.13], [3.13, 9.73, 21.18], [0.02, 3.95, 22.14], [-2.52, 13.84, 22.19], [3.11, 6.1, 22.51], [0.84, 6.33, 22.56], [-0.0, 10.45, 23.24], [-2.27, 10.54, 23.46], [-3.07, 12.5, 23.77], [1.02, 2.45, 23.91], [4.13, 7.09, 24.3], [0.04, 6.97, 24.44], [0.84, 8.93, 24.76], [3.11, 9.02, 24.98], [-2.27, 13.14, 25.65], [-0.0, 13.37, 25.71], [0.62, 5.61, 26.0], [3.15, 5.59, 26.08], [0.05, 9.77, 27.05], [3.72, 9.73, 27.07], [-3.09, 11.94, 27.48], [0.86, 2.23, 27.44], [0.12, 16.08, 28.19], [-2.18, 16.36, 28.31], [3.18, 8.38, 28.66], [1.06, 8.15, 28.75], [-2.11, 12.86, 29.34], [0.09, 2.91, 29.34], [0.77, 4.81, 29.89], [2.89, 4.81, 29.3], [3.95, 8.96, 30.56], [-0.15, 19.39, 30.09], [0.59, 1.48, 30.83], [-3.13, 11.08, 30.82], [-0.25, 16.64, 8.06], [-2.61, 6.31, 7.43], [-3.22, 8.23, 8.39], [-5.33, 8.89, 7.92], [-0.29, 3.0, 9.23], [3.85, 12.97, 8.54], [-3.07, 4.96, 9.02], [0.99, 14.77, 9.14], [-2.05, 9.62, 9.65], [0.08, 19.4, 9.8], [0.94, 11.37, 10.19], [3.24, 11.65, 10.26], [-2.29, 5.66, 10.92], [-0.0, 5.88, 10.93], [0.59, 18.0, 11.36], [-3.08, 8.04, 11.4], [0.01, 12.26, 12.39], [3.71, 12.21, 12.41], [3.11, 14.39, 12.72], [0.84, 14.62, 12.77], [-0.0, 8.81, 13.44], [-2.27, 8.9, 13.66], [3.15, 10.86, 13.98], [1.02, 10.74, 14.12], [-2.09, 5.45, 14.51], [0.04, 15.26, 14.65], [0.84, 17.22, 14.96], [-3.11, 7.38, 15.19], [3.95, 11.49, 15.86], [-0.0, 1.8, 15.91], [0.59, 13.92, 16.23], [3.13, 13.87, 16.28], [0.02, 18.03, 17.24], [-2.52, 8.05, 17.3], [3.11, 10.25, 17.61], [0.84, 10.48, 17.67], [-0.0, 4.67, 18.34], [-2.27, 4.76, 18.56], [-3.07, 6.72, 18.88], [1.02, 16.53, 19.02], [4.13, 11.23, 19.41], [0.04, 11.11, 19.55], [0.84, 13.07, 19.86], [3.11, 13.16, 20.08], [-2.27, 7.35, 20.76], [-0.0, 7.58, 20.81], [-5.63, 9.78, 21.13], [-3.09, 9.73, 21.18], [0.02, 13.88, 22.14], [3.71, 13.84, 22.19], [-3.11, 6.1, 22.51], [0.84, 16.26, 22.56], [-0.0, 0.52, 23.24], [3.95, 10.54, 23.46], [3.15, 12.5, 23.77], [1.02, 12.38, 23.91], [-2.09, 7.09, 24.3], [0.04, 16.9, 24.44], [-5.38, 8.93, 24.76], [-3.11, 9.02, 24.98], [3.95, 13.14, 25.65], [-0.0, 3.44, 25.71], [0.58, 15.55, 26.02], [-3.12, 5.55, 26.0], [0.05, 19.7, 27.05], [-2.5, 9.73, 27.07], [3.11, 11.92, 27.44], [0.83, 12.17, 27.45], [0.11, 6.13, 28.17], [-2.2, 6.37, 28.21], [-3.01, 8.3, 28.59], [1.07, 18.09, 28.77], [4.15, 12.87, 29.24], [0.06, 12.84, 29.36], [0.77, 14.74, 29.9], [2.87, 14.71, 29.24], [-2.17, 8.76, 30.47], [-0.1, 9.48, 30.09], [0.59, 11.43, 30.85], [3.13, 11.34, 30.96], [-0.75, 6.05, 42.97], [-0.76, 8.32, 41.56], [1.32, 7.28, 40.16], [-0.76, 6.26, 37.43], [-0.74, 8.55, 36.19], [-2.83, 7.54, 34.69], [-0.77, 6.51, 33.48], [1.32, 2.74, 42.97], [1.32, 5.01, 41.56], [-2.83, 13.9, 40.16], [1.3, 2.92, 37.46], [1.27, 5.2, 36.19], [-0.79, 4.21, 34.7], [1.35, 3.25, 33.57], [-2.83, 9.36, 42.97], [-2.83, 11.63, 41.56], [-0.76, 10.59, 40.16], [-2.82, 9.55, 37.44], [-2.81, 11.88, 36.24], [-4.93, 10.89, 34.82], [-2.85, 9.94, 33.61], [1.32, 9.36, 42.97], [1.32, 11.63, 41.56], [3.39, 10.59, 40.16], [1.33, 9.56, 37.44], [1.34, 11.87, 36.21], [-0.72, 10.86, 34.77], [1.31, 9.75, 33.57], [3.4, 6.05, 42.97], [3.39, 8.32, 41.56], [-0.76, 17.21, 40.16], [3.39, 6.21, 37.41], [3.39, 8.52, 36.19], [1.32, 7.46, 34.73], [3.41, 6.49, 33.5], [-0.75, 12.67, 42.97], [-0.76, 14.94, 41.56], [1.32, 13.9, 40.16], [-0.72, 12.88, 37.46], [-0.7, 15.15, 36.2], [-2.8, 14.16, 34.78], [-0.77, 13.14, 33.51], [3.4, 12.67, 42.97], [-2.83, 5.01, 41.56], [-0.76, 3.97, 40.16], [3.38, 12.94, 37.44], [-2.84, 5.28, 36.16], [1.33, 14.14, 34.69], [3.39, 13.07, 33.46], [5.47, 9.36, 42.97], [-0.76, 1.7, 41.56], [-4.91, 10.59, 40.16], [5.44, 9.56, 37.45], [-0.8, 1.94, 36.23], [3.39, 10.8, 34.75], [5.51, 9.8, 33.59], [1.32, 15.98, 42.97], [-4.9, 8.32, 41.56], [-2.83, 7.28, 40.16], [1.33, 16.2, 37.45], [-4.91, 8.56, 36.21], [-0.74, 17.42, 34.73], [1.33, 16.44, 33.47]], "relaxed_positions_A": [[-0.25, 6.71, 8.06], [3.62, 6.31, 7.43], [3.0, 8.23, 8.39], [0.9, 8.89, 7.92], [-0.29, 12.93, 9.23], [-2.37, 12.97, 8.54], [-3.07, 14.89, 9.02], [0.99, 4.84, 9.14], [4.17, 9.62, 9.65], [0.08, 9.47, 9.8], [-5.28, 11.37, 10.19], [-2.98, 11.65, 10.26], [-2.29, 15.59, 10.92], [-0.0, 15.81, 10.93], [0.59, 8.07, 11.36], [3.14, 8.04, 11.4], [0.01, 2.33, 12.39], [-2.51, 12.21, 12.41], [-3.11, 14.39, 12.72], [0.84, 4.69, 12.77], [-0.0, 18.74, 13.44], [3.95, 8.9, 13.66], [-3.07, 10.86, 13.98], [-5.2, 10.74, 14.12], [-2.09, 15.38, 14.51], [0.04, 5.33, 14.65], [0.84, 7.29, 14.96], [3.11, 7.38, 15.19], [-2.27, 11.49, 15.86], [-0.0, 11.73, 15.91], [0.59, 3.99, 16.23], [-3.09, 13.87, 16.28], [0.02, 8.1, 17.24], [3.71, 8.05, 17.3], [-3.11, 10.25, 17.61], [-5.38, 10.48, 17.67], [-0.0, 14.6, 18.34], [-2.27, 14.69, 18.56], [3.15, 6.72, 18.88], [1.02, 6.6, 19.02], [-2.09, 11.23, 19.41], [0.04, 1.18, 19.55], [0.84, 3.14, 19.86], [-3.11, 13.16, 20.08], [3.95, 7.35, 20.76], [-0.0, 17.51, 20.81], [0.59, 9.78, 21.13], [3.13, 9.73, 21.18], [0.02, 3.95, 22.14], [-2.52, 13.84, 22.19], [3.11, 6.1, 22.51], [0.84, 6.33, 22.56], [-0.0, 10.45, 23.24], [-2.27, 10.54, 23.46], [-3.07, 12.5, 23.77], [1.02, 2.45, 23.91], [4.13, 7.09, 24.3], [0.04, 6.97, 24.44], [0.84, 8.93, 24.76], [3.11, 9.02, 24.98], [-2.27, 13.14, 25.65], [-0.0, 13.37, 25.71], [0.62, 5.62, 26.01], [3.14, 5.59, 26.07], [0.04, 9.76, 27.04], [3.71, 9.72, 27.08], [-3.09, 11.94, 27.47], [0.85, 2.22, 27.44], [0.08, 16.12, 28.18], [-2.2, 16.36, 28.32], [3.18, 8.38, 28.67], [1.05, 8.17, 28.77], [-2.11, 12.84, 29.33], [0.09, 2.9, 29.33], [0.77, 4.82, 29.86], [2.9, 4.78, 29.3], [3.96, 8.97, 30.57], [-0.14, 19.38, 30.1], [0.59, 1.49, 30.85], [-3.13, 11.1, 30.84], [-0.25, 16.64, 8.06], [-2.61, 6.31, 7.43], [-3.22, 8.23, 8.39], [-5.33, 8.89, 7.92], [-0.29, 3.0, 9.23], [3.85, 12.97, 8.54], [-3.07, 4.96, 9.02], [0.99, 14.77, 9.14], [-2.05, 9.62, 9.65], [0.08, 19.4, 9.8], [0.94, 11.37, 10.19], [3.24, 11.65, 10.26], [-2.29, 5.66, 10.92], [-0.0, 5.88, 10.93], [0.59, 18.0, 11.36], [-3.08, 8.04, 11.4], [0.01, 12.26, 12.39], [3.71, 12.21, 12.41], [3.11, 14.39, 12.72], [0.84, 14.62, 12.77], [-0.0, 8.81, 13.44], [-2.27, 8.9, 13.66], [3.15, 10.86, 13.98], [1.02, 10.74, 14.12], [-2.09, 5.45, 14.51], [0.04, 15.26, 14.65], [0.84, 17.22, 14.96], [-3.11, 7.38, 15.19], [3.95, 11.49, 15.86], [-0.0, 1.8, 15.91], [0.59, 13.92, 16.23], [3.13, 13.87, 16.28], [0.02, 18.03, 17.24], [-2.52, 8.05, 17.3], [3.11, 10.25, 17.61], [0.84, 10.48, 17.67], [-0.0, 4.67, 18.34], [-2.27, 4.76, 18.56], [-3.07, 6.72, 18.88], [1.02, 16.53, 19.02], [4.13, 11.23, 19.41], [0.04, 11.11, 19.55], [0.84, 13.07, 19.86], [3.11, 13.16, 20.08], [-2.27, 7.35, 20.76], [-0.0, 7.58, 20.81], [-5.63, 9.78, 21.13], [-3.09, 9.73, 21.18], [0.02, 13.88, 22.14], [3.71, 13.84, 22.19], [-3.11, 6.1, 22.51], [0.84, 16.26, 22.56], [-0.0, 0.52, 23.24], [3.95, 10.54, 23.46], [3.15, 12.5, 23.77], [1.02, 12.38, 23.91], [-2.09, 7.09, 24.3], [0.04, 16.9, 24.44], [-5.38, 8.93, 24.76], [-3.11, 9.02, 24.98], [3.95, 13.14, 25.65], [-0.0, 3.44, 25.71], [0.58, 15.55, 26.02], [-3.13, 5.55, 26.0], [0.04, 19.69, 27.04], [-2.5, 9.73, 27.06], [3.1, 11.93, 27.44], [0.83, 12.15, 27.45], [0.08, 6.18, 28.17], [-2.21, 6.37, 28.21], [-3.02, 8.31, 28.59], [1.07, 18.1, 28.76], [4.15, 12.86, 29.23], [0.07, 12.84, 29.35], [0.77, 14.75, 29.86], [2.88, 14.7, 29.26], [-2.19, 8.79, 30.47], [-0.1, 9.48, 30.12], [0.61, 11.44, 30.87], [3.13, 11.34, 30.95], [-0.76, 6.05, 42.93], [-0.76, 8.32, 41.52], [1.32, 7.28, 40.12], [-0.75, 6.24, 37.44], [-0.74, 8.53, 36.22], [-2.83, 7.54, 34.72], [-0.78, 6.51, 33.5], [1.32, 2.74, 42.93], [1.32, 5.01, 41.52], [-2.83, 13.9, 40.12], [1.3, 2.9, 37.46], [1.29, 5.19, 36.21], [-0.8, 4.21, 34.73], [1.33, 3.25, 33.61], [-2.83, 9.36, 42.93], [-2.83, 11.63, 41.52], [-0.76, 10.59, 40.12], [-2.82, 9.53, 37.45], [-2.81, 11.87, 36.27], [-4.93, 10.88, 34.84], [-2.84, 9.95, 33.64], [1.32, 9.36, 42.93], [1.32, 11.63, 41.52], [3.39, 10.59, 40.12], [1.33, 9.55, 37.44], [1.35, 11.87, 36.23], [-0.72, 10.85, 34.8], [1.3, 9.76, 33.6], [3.39, 6.05, 42.93], [3.39, 8.32, 41.52], [-0.76, 17.21, 40.12], [3.39, 6.21, 37.41], [3.39, 8.52, 36.21], [1.32, 7.45, 34.74], [3.41, 6.49, 33.51], [-0.76, 12.67, 42.93], [-0.76, 14.94, 41.52], [1.32, 13.9, 40.12], [-0.73, 12.86, 37.46], [-0.71, 15.15, 36.22], [-2.8, 14.14, 34.78], [-0.76, 13.14, 33.54], [3.39, 12.67, 42.93], [-2.83, 5.01, 41.52], [-0.76, 3.97, 40.12], [3.38, 12.92, 37.45], [-2.84, 5.28, 36.2], [1.34, 14.14, 34.71], [3.39, 13.1, 33.47], [5.47, 9.36, 42.93], [-0.76, 1.7, 41.52], [-4.91, 10.59, 40.12], [5.45, 9.54, 37.45], [-0.8, 1.94, 36.25], [3.38, 10.81, 34.75], [5.5, 9.81, 33.62], [1.32, 15.98, 42.93], [-4.91, 8.32, 41.52], [-2.83, 7.28, 40.12], [1.32, 16.18, 37.45], [-4.92, 8.55, 36.23], [-0.75, 17.42, 34.74], [1.33, 16.45, 33.5]], "largest_force_eV_per_A": 0.032}, "notes_on_the_results": {"warnings": ["The Fermi level has reached r²SCAN's own valence band, whose carriers hold it back, so the barriers are less sure. The edges are read just behind the relaxed atoms."]}, "run_times": ["structure search with the learned potential PET-MAD and D3 (223 atoms): 361 s on 16 vCPUs (AMD EPYC).", "r²SCAN+rVV10 potentials and edges of a bulk crystal in our DFT code (16 atoms): 8 s on 16 vCPUs (AMD EPYC).", "HSE06 band edges of a bulk crystal in our DFT code (16 atoms): 22 s on 16 vCPUs (AMD EPYC).", "r²SCAN+rVV10 relaxation of a slab in our DFT code, 5 runs (63 to 223 atoms): 102 to 787 s each on 16 vCPUs (AMD EPYC, Intel Xeon).", "r²SCAN+rVV10 single point of a slab in our DFT code, 3 runs (160 to 223 atoms): 202 to 512 s each on 60 vCPUs (AMD EPYC, Intel Xeon).", "r²SCAN+rVV10 single point of a slab in our DFT code, 2 runs (63 atoms): 194 to 312 s each on 16 vCPUs (Intel Xeon)."]}